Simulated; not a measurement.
{"title": "Ordered monolayers of R–OH (R = butyl) on bare wurtzite ZnO(10-10)", "method": "Plane-wave PAW DFT in VASP 6.6.1, at 0 K with no vibrations. rev-vdW-DF2 relaxed the structures, and r²SCAN+rVV10, optB88-vdW and BEEF-vdW are single points on those. The three vdW-DFs use VASP's recommended PAW datasets at 500 eV, and r²SCAN+rVV10 harder ones at 600 eV. The single points have real-space projectors, a dipole correction and on a metal a finer mesh of k-points than the relaxations. Smearing is Gaussian, of 0.15 eV on a metal and otherwise 0.03, and energies are extrapolated to none. At each density, rigid molecules with extended chains were packed from random starts, the learned potential PET-MAD-S with D3 relaxed and varied the best of those, and DFT relaxed the lowest few. The free molecule is the lowest of up to four conformers, with its chain extended. A second search on the potential began from the lowest arrangements of the heads and their protons that it had found with ethyl tails. Where a layer seemed to lie too high it had a further start, which was built from a like layer with another tail or on a like face, or came from a longer search on the potential.", "known_errors": "This kind of calculation missed our marks against measured monolayers, each of which was compared at its measured density, or else at the one with the lowest energy per molecule. For 33 layers the change of work function was off by 0.5 to 0.6 eV (69 to 87%, by the functional), mostly too negative, which is about as poor as guessing one value. Only 8 of those were measured from a clean face, and there rev-vdW-DF2 was off by 0.4 eV (56%). The tilts of 22 were off by 23° (109%), mostly too large. The thicknesses of 13 were off by 18%, and the densities of 18 by 19%, both mostly too small. The energies are unchecked. A second, harder search of 55 random layers found a packing over 0.1 eV lower for 3 of them, by up to 0.3 eV (16%). It moved their changes of work function, which depend strongly on the packing, by about 0.14 eV (12%) on average, and by up to 1.6 eV. Finer k-points moved 16 layers' energies by at most 0.02 eV (0.3% on average). The layer is a perfect crystal with at most three molecules in its cell, on a flat face. So small a cell can space the heads unevenly, which overstates a layer's crowding. A real layer has disordered chains, domains and pinholes, and may rebuild the face, as thiolates do on Cu, Ag and Au by binding adatoms. The search started from the stated form of the head, with acidic protons free to move, so another form may be lower. No barrier to forming the layer, or to its falling apart, was calculated. The energies leave out the entropy that a gas loses on binding, and any solvent, so they don't by themselves say which density forms. ", "face": {"name": "bare wurtzite ZnO(10-10)", "made": "The slab was cut from the bulk crystal, with 4 bilayers, of which the lowest 2 are held. Its back is bare and relaxed. It keeps the lattice constants of r²SCAN+rVV10, and was relaxed again in each layer's own cell."}, "molecule": {"formula": "C₄H₁₀O", "smiles": "OCCCC", "R": "butyl"}, "equation": "R–OH → RO* + H*", "notation": "* marks what is on the face, and a negative energy is downhill from the clean face and the gas. The H* is on one of the face's anions. A tilt is from the face's normal, and the thickness runs from the clean face's highest atom to each molecule's highest, both other than H, and is averaged over the cell's molecules. The change of work function is that of the vacuum level over the face, against that under the slab. It leaves out band bending.", "layers": [{"molecules_per_nm²": 4.47, "area_per_molecule_Å²": 22.3, "molecules_in_the_cell": 3, "k_points": "2×3", "energy_of_the_equation_per_molecule_eV": {"rev-vdW-DF2": -1.6, "r²SCAN+rVV10": -1.73, "optB88-vdW": -1.81, "BEEF-vdW": -1.29}, "energy_per_area_in_rev-vdW-DF2_eV_per_nm²": -7.2, "change_of_work_function_eV": {"rev-vdW-DF2": -1.22, "r²SCAN+rVV10": -1.18, "optB88-vdW": -1.23, "BEEF-vdW": -1.16}, "tilt_of_each_tail_degrees": [44, 42, 58], "thickness_Å": 5.1, "gauche_bonds_within_the_cell's_tails": 0, "each_molecule's_bonds_to_the_face_Å": ["O–Zn 1.93", "O–Zn 2.03", "O–Zn 2.04"], "packings_relaxed_with_the_potential": 469, "DFT's_other_packings_above_it_eV_per_molecule": [0.01, 0.05, 0.09], "notes_on_the_results": {"doubts": ["Protons moved as it relaxed. In each cell the molecules have given 1 to the face, where by the equation they give 3. The values are of the relaxed structure."]}}, {"molecules_per_nm²": 3.98, "area_per_molecule_Å²": 25.1, "molecules_in_the_cell": 2, "k_points": "2×3", "energy_of_the_equation_per_molecule_eV": {"rev-vdW-DF2": -1.64, "r²SCAN+rVV10": -1.77, "optB88-vdW": -1.85, "BEEF-vdW": -1.32}, "energy_per_area_in_rev-vdW-DF2_eV_per_nm²": -6.5, "change_of_work_function_eV": {"rev-vdW-DF2": -0.98, "r²SCAN+rVV10": -0.94, "optB88-vdW": -0.98, "BEEF-vdW": -0.92}, "tilt_of_each_tail_degrees": [66, 50], "thickness_Å": 4.5, "gauche_bonds_within_the_cell's_tails": 0, "each_molecule's_bonds_to_the_face_Å": ["O–Zn 1.94", "O–Zn 2.02"], "packings_relaxed_with_the_potential": 382, "DFT's_other_packings_above_it_eV_per_molecule": [0.02, 0.09], "notes_on_the_results": {"doubts": ["Protons moved as it relaxed. In each cell the molecules have given 1 to the face, where by the equation they give 2. The values are of the relaxed structure."]}}, {"molecules_per_nm²": 2.98, "area_per_molecule_Å²": 33.5, "molecules_in_the_cell": 1, "k_points": "3×3", "energy_of_the_equation_per_molecule_eV": {"rev-vdW-DF2": -1.7, "r²SCAN+rVV10": -1.86, "optB88-vdW": -1.9, "BEEF-vdW": -1.35}, "energy_per_area_in_rev-vdW-DF2_eV_per_nm²": -5.1, "change_of_work_function_eV": {"rev-vdW-DF2": -0.8, "r²SCAN+rVV10": -0.76, "optB88-vdW": -0.8, "BEEF-vdW": -0.69}, "tilt_of_each_tail_degrees": [78], "thickness_Å": 3.6, "gauche_bonds_within_the_cell's_tails": 0, "each_molecule's_bonds_to_the_face_Å": ["O–Zn 1.94"], "packings_relaxed_with_the_potential": 186, "DFT's_other_packings_above_it_eV_per_molecule": [0.07, 0.11, 0.12]}], "between_the_densities": {"molecules_per_nm²_with_the_lowest_energy_per_molecule": {"rev-vdW-DF2": 2.98, "r²SCAN+rVV10": 2.98, "optB88-vdW": 2.98, "BEEF-vdW": 2.98}, "one_density_is_within_0.05_eV_of_the_lowest_in_every_method": true, "energy_of_each_added_molecule_eV": {"from 2.98 to 3.98 per nm²": {"rev-vdW-DF2": -1.5, "r²SCAN+rVV10": -1.5, "optB88-vdW": -1.7, "BEEF-vdW": -1.2}, "from 3.98 to 4.47 per nm²": {"rev-vdW-DF2": -1.3, "r²SCAN+rVV10": -1.4, "optB88-vdW": -1.5, "BEEF-vdW": -1.1}}, "note": "An added molecule's energy is a small difference between two layers, which magnifies their errors several times."}, "structure_of_one_layer": {"molecules_per_nm²": 4.47, "cell_Å": [[12.903, 0.0, 0.0], [0.0, 5.196, 0.0], [0.0, 0.0, 36.0]], "atoms_Å": ["Zn 1.61 0.16 1.34 held", "O 1.61 1.97 1.00 held", "Zn 12.90 2.58 1.82 held", "O 12.90 4.54 1.96 held", "Zn -0.00 5.18 3.88 held", "O 0.00 1.94 3.77 held", "Zn 1.62 2.56 4.68 held", "O 1.61 4.53 4.76 held", "Zn 1.62 5.15 6.66", "O 1.65 1.94 6.58", "Zn 0.04 2.54 7.53", "O 0.01 4.53 7.61", "Zn -0.02 5.12 9.54", "O 12.96 1.91 9.43", "Zn 1.63 2.61 10.49", "O 1.61 4.53 10.52", "Zn 4.83 0.16 1.34 held", "O 4.84 1.97 1.00 held", "Zn 3.22 2.58 1.82 held", "O 3.22 4.54 1.96 held", "Zn 3.22 5.18 3.88 held", "O 3.23 1.94 3.77 held", "Zn 4.84 2.56 4.68 held", "O 4.84 4.53 4.76 held", "Zn 4.83 5.16 6.65", "O 4.84 1.94 6.60", "Zn 3.24 2.54 7.61", "O 3.23 4.53 7.63", "Zn 3.17 5.15 9.51", "O 3.24 1.94 9.51", "Zn 4.84 2.49 10.59", "O 4.84 4.47 10.47", "Zn 8.06 0.16 1.34 held", "O 8.06 1.97 1.00 held", "Zn 6.45 2.58 1.82 held", "O 6.45 4.54 1.96 held", "Zn 6.45 5.18 3.88 held", "O 6.45 1.94 3.77 held", "Zn 8.07 2.56 4.68 held", "O 8.06 4.53 4.76 held", "Zn 8.05 5.15 6.65", "O 8.04 1.94 6.59", "Zn 6.44 2.54 7.60", "O 6.44 4.53 7.61", "Zn 6.48 5.15 9.49", "O 6.45 1.94 9.50", "Zn 8.07 2.60 10.44", "O 8.05 4.52 10.48", "Zn 11.28 0.16 1.34 held", "O 11.29 1.97 1.00 held", "Zn 9.68 2.58 1.82 held", "O 9.67 4.54 1.96 held", "Zn 9.68 5.18 3.88 held", "O 9.68 1.94 3.77 held", "Zn 11.29 2.56 4.68 held", "O 11.29 4.53 4.76 held", "Zn 11.30 5.15 6.66", "O 11.30 1.94 6.59", "Zn 9.66 2.54 7.52", "O 9.67 4.53 7.60", "Zn 9.69 5.12 9.52", "O 9.67 1.91 9.43", "Zn 11.32 2.68 10.06", "O 11.28 4.52 10.46", "O 4.75 1.24 12.06", "C 5.36 1.37 13.34", "C 5.75 0.01 13.90", "C 6.32 0.10 15.32", "C 6.61 -1.26 15.94", "H 4.66 1.87 14.04", "H 6.26 2.01 13.29", "H 4.86 -0.64 13.90", "H 6.49 -0.46 13.23", "H 7.24 0.71 15.31", "H 5.61 0.65 15.97", "H 5.69 -1.87 16.02", "H 7.03 -1.17 16.96", "H 7.32 -1.84 15.33", "O 1.28 1.32 12.01", "C 1.75 1.28 13.38", "C 1.96 2.68 13.92", "C 2.20 2.65 15.44", "C 2.48 4.02 16.05", "H 2.69 0.71 13.42", "H 0.98 0.76 13.98", "H 2.81 3.16 13.40", "H 1.07 3.30 13.70", "H 1.33 2.19 15.93", "H 3.06 1.97 15.65", "H 3.35 4.50 15.58", "H 2.68 3.94 17.13", "H 1.61 4.69 15.92", "O 8.22 6.49 12.00", "C 9.39 6.43 12.85", "C 9.77 7.81 13.34", "C 10.97 7.76 14.29", "C 11.38 9.14 14.80", "H 10.23 5.96 12.29", "H 9.15 5.77 13.70", "H 10.02 8.47 12.48", "H 8.91 8.27 13.85", "H 10.73 7.10 15.15", "H 11.83 7.29 13.77", "H 11.67 9.80 13.97", "H 12.23 9.08 15.50", "H 10.54 9.62 15.34", "H 1.44 5.58 11.53", "H 4.83 5.12 11.30", "H 8.12 5.56 11.49"]}, "run_times": ["rev-vdW-DF2 relaxation of a molecule in VASP, with the learned potential PET-MAD-S choosing the steps, 2 runs (15 atoms): 256 to 331 s each on 32 vCPUs (AMD EPYC).", "single points of a molecule in VASP, in rev-vdW-DF2, optB88-vdW, BEEF-vdW (15 atoms): 272 s on 32 vCPUs (AMD EPYC).", "single points of a molecule in VASP, in r²SCAN+rVV10 (15 atoms): 201 s on 32 vCPUs (AMD EPYC).", "search over packings with the learned potential PET-MAD-S and D3, 12 runs (66 to 109 atoms): 354 to 1,005 s each on 32 vCPUs (AMD EPYC, Intel Xeon).", "rev-vdW-DF2 relaxation in VASP, with the learned potential PET-MAD-S choosing the steps, 11 runs (64 to 109 atoms): 312 to 882 s each on 32 vCPUs (AMD EPYC, Intel Xeon).", "single points in VASP, in rev-vdW-DF2, optB88-vdW, BEEF-vdW, 3 runs (64 to 109 atoms): 578 to 945 s each on 32 vCPUs (AMD EPYC, Intel Xeon).", "single points in VASP, in r²SCAN+rVV10, 6 runs (32 to 109 atoms): 328 to 1,500 s each on 32 vCPUs (AMD EPYC).", "single points in VASP, in rev-vdW-DF2, with spin, 2 runs (78 to 109 atoms): 580 to 734 s each on 32 vCPUs (AMD EPYC, Intel Xeon).", "rev-vdW-DF2 relaxation in VASP, with the learned potential PET-MAD-S choosing the steps, 10 runs (32 to 48 atoms): 360 to 1,682 s each on 16 vCPUs (AMD EPYC, Intel Xeon).", "single points in VASP, in rev-vdW-DF2, optB88-vdW, BEEF-vdW, 3 runs (32 to 48 atoms): 625 to 1,172 s each on 16 vCPUs (AMD EPYC, Intel Xeon).", "search over packings with the learned potential PET-MAD-S and D3, 6 runs (41 to 47 atoms): 109 to 344 s each on 16 vCPUs (AMD EPYC, Intel Xeon).", "single points in VASP, in rev-vdW-DF2, with spin (47 atoms): 415 s on 16 vCPUs (AMD EPYC)."]}